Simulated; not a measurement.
{"reaction": "NiCp(NO) + AlCl3 → NiCl(NO) + AlCpCl2", "what": "Exchange of ligands in the gas: Cp on Ni changes places with Cl on the Al of AlCl3.", "abbreviations": {"Cp": "cyclopentadienyl, C5H5"}, "about": "One reaction of two uncharged molecules in the gas. The first is a precursor for atomic layer or chemical vapour deposition, a fragment of one or the product of its earlier exchanges, and the other a co-reactant, etchant, by-product or radical that it may meet. Such reactions run where doses overlap, and are only analogues of those on a surface. The reaction was listed by rule, so the same pair may react faster in another way, and its molecules may never have been made. Each is taken as a monomer, though some, such as BH3 and many of Al's, dimerise. Formulas show which atoms are joined, and no multiple bonds.", "method": {"program": "PySCF 2.15.1, in Gaussian basis sets with density fitting. Elements beyond Kr have scalar-relativistic core potentials, and lighter ones no relativity.", "search": "The learned potential OrbMol-v2 searched each molecule's shapes, conformers and spins. It sought the path from random guesses with the bonds half made, and by drawing the free molecules together, and followed each saddle down on both sides. Isomers of one complex are taken to interconvert freely.", "structures": "The lowest few forms of each molecule and the lowest path's saddles were relaxed in ωB97X-D3(BJ), in def2-TZVP with def2-SVP on C and H. So were that path's intermediates, and the reactants' complex and the deepest one where the potential binds them by over 34 kJ/mol, in one whole spin. That functional also gave the harmonic vibrations (by finite differences), the dipoles, the Mayer bond orders and the Hirshfeld charges, whose free atoms are spherical, spin-restricted Hartree–Fock ones. A structure that is marked as repeated is ωB97X-V's instead, as are its vibrations.", "energies": "Single points on those structures in def2-TZVPD, with no counterpoise correction. ωB97M-V is the main method, and each molecule has the spin that is lowest in it. Open shells are unrestricted, and so is a singlet saddle, pair's complex or molecule with a partly filled d shell, where ωB97X-D3(BJ) finds that lower. Those states were tested for stability only in that functional, from which the others start. The d⁰ molecules of Cr, Ru and Os were tested too, unless a doubt says otherwise, but are taken as open shells only where all four functionals prefer that by 8 kJ/mol or more, since exact exchange favours it. Other singlet molecules are restricted and untested. r²SCAN has no exact exchange, and usually puts barriers too low. Spin–orbit coupling is left out, but for the levels of free O, OH and halogen atoms, which are from separate first-order PBE0 runs in our DFT code.", "thermal_terms": "Ideal gases at 1 bar, of rigid rotors with unscaled harmonic vibrations, each in one conformer. The entropy of modes under about 100 cm⁻¹ is damped by Grimme's formula. All the methods share these terms.", "rates": "Transition-state theory from the free reactants over each saddle, with Eckart's tunnelling. That is in series with their meeting, as hard spheres 5 Å across, and with the products' parting, by detailed balance with such a meeting (or for a single product, with its falling apart at kT/h). They're forward rates, in the limit of high pressure, with any complex in a steady state. An error of 10 kJ/mol changes one eightfold at 300 °C. The shared entropies' error can be tenfold too, and isn't in the spread."}, "known_errors": ["Against measurements on small molecules, ωB97M-V missed three of our five marks. Its reaction enthalpies are off by 7 kJ/mol on average (8%) in 27 cases with no transition metal, which passed, and by 20 (24%) in 14 with one, which missed. Its 16 rates of abstraction are off threefold on average, which passed. Its 12 other rates are off twentyfold, and their changes between like cases by 106%, which missed. The worst are its only two of transition metals: Ti(NMe2)4 with NH3 is ten million times too slow, for no known reason, and Fe(CO)4 with H2, which changes spin, 20,000 times too fast. Its 20 activation energies are off by 7 kJ/mol (42%), which missed. In that order CCSD(T), which lacks that Ti case, is off by 6%, 16%, elevenfold, eightfold and 21%. Four more cases have no calculated rate. Nearly all the rates are of silanes and germanes, and none is of Mo, W, Ru, Rh or Ir, nor of an exchange between centres, a silylation, an addition to an oxo or a transfer of O.", "In 47 random cases with a rate, most of them small, a separate search from other random starts gave one over ten times higher in 1 (2%), by 300,000 times, and over ten times lower in 2.", "DFT refines only the potential's lowest saddle for a stage, unless that fails. "], "molecules": {"NiCp(NO)": {"spin": "singlet", "reacting_bonds": ["Ni–C 2.14 Å, order 0.35; summed over that group's 5 donor atoms, 1.74"], "charges_e": ["Ni +0.17"], "dipole_D": 1.14, "symmetry_number": 5}, "AlCl3": {"spin": "singlet", "reacting_bonds": ["Al–Cl 2.07 Å, order 1.27"], "charges_e": ["Al +0.54"], "dipole_D": 0.0, "symmetry_number": 6}, "NiCl(NO)": {"spin": "singlet", "reacting_bonds": ["Ni–Cl 2.07 Å, order 1.08"], "charges_e": ["Ni +0.26"], "dipole_D": 3.34, "symmetry_number": 1}, "AlCpCl2": {"spin": "singlet", "reacting_bonds": ["Al–C 2.19 Å, order 0.47; summed over that group's 5 donor atoms, 2.18"], "charges_e": ["Al +0.46"], "dipole_D": 4.17, "symmetry_number": 1}}, "reaction_enthalpy_at_298_K_kJ_mol": {"ωB97M-V": 86.9, "PW6B95-D3(BJ)": 84.6, "PBE0-D3(BJ)": 83.0, "r²SCAN-D4": 113.3, "range": "30.3 kJ/mol, 33% of their mean size", "signs": "agree"}, "of_which_zero_point_kJ_mol": -0.7, "ωB97M-V_reaction_free_energy_at_1_bar_kJ_mol": {"100 °C": 77.4, "200 °C": 75.1, "300 °C": 72.8, "400 °C": 70.5}, "paths": [{"whole_spin": "singlet", "tries": 64, "path": "The lowest found. A lower one may exist.", "stages": [{"saddle_between": "the reactants' complex and an intermediate with both the old and the new bonds, by descents in DFT", "imaginary_mode_cm-1": "56i", "enthalpy_over_the_free_reactants_at_298_K_kJ_mol": {"ωB97M-V": -32.1, "PW6B95-D3(BJ)": -34.7, "PBE0-D3(BJ)": -33.9, "r²SCAN-D4": -27.3, "range": "7.4 kJ/mol, 23% of their mean size", "signs": "agree"}, "of_which_zero_point_kJ_mol": 0.3, "entropy_at_298_K_J_mol_K": -159.2, "parting": ["Ni–C 2.14 Å, order 0.34; summed over that group's 5 donor atoms, 1.62", "Al–Cl 2.12 Å, order 1.08"], "forming": ["Ni–Cl 3.01 Å, order 0.10", "Al–C 2.29 Å, order 0.42; summed over that group's 5 donor atoms, 0.45"], "other_bonds_between_the_two": ["Ni–Al 2.76 Å, order 0.13"], "charge_on_the_first_reactants_atoms_e": 0.29, "spin_on_them": 0.01, "structure_Å": "Ni 0.00 0.00 0.00; C 0.86 1.98 -0.55; H 1.92 2.19 -0.65; C 0.00 1.47 -1.60; H 0.16 1.70 -2.66; C -1.32 1.33 -1.02; H -2.21 0.99 -1.56; C -1.26 1.70 0.33; H -2.08 1.68 1.04; C 0.10 2.09 0.63; H 0.48 2.41 1.60; N -0.19 -1.56 0.61; O -0.70 -2.51 1.00; Al 0.98 -0.37 -2.55; Cl -0.62 -1.69 -2.92; Cl 1.78 0.55 -4.28; Cl 2.53 -1.04 -1.26"}, {"repeated": "So it was repeated in ωB97X-V, which gave any structure and vibrations here.", "no_saddle_in_DFT": "On the potential the free products can fall together into an intermediate with both the old and the new bonds with no barrier. ωB97X-V single points at 24 places on that approach, from +5 to -114 kJ/mol over those molecules in their lowest spins (with the zero of the first run), rise by 8 kJ/mol, so there may be a barrier of up to about that, but a search from their top found no saddle of this reaction."}], "lowest_complexes_found": [{"what": "an intermediate with both the old and the new bonds", "enthalpy_over_the_free_reactants_at_298_K_kJ_mol": {"ωB97M-V": -42.6, "PW6B95-D3(BJ)": -42.2, "PBE0-D3(BJ)": -46.6, "r²SCAN-D4": -18.8, "range": "27.8 kJ/mol, 74% of their mean size", "signs": "agree"}, "entropy_at_298_K_J_mol_K": -151.3, "parting": ["Ni–C 2.34 Å, order 0.28; summed over that group's 5 donor atoms, 0.49", "Al–Cl 2.19 Å, order 0.81"], "forming": ["Ni–Cl 2.37 Å, order 0.44", "Al–C 2.02 Å, order 0.75; summed over that group's 5 donor atoms, 1.04"], "other_bonds_between_the_two": ["Ni–Cl 2.45 Å, order 0.37"], "charge_on_the_first_reactants_atoms_e": 0.1, "spin_on_them": -0.05}, {"what": "the reactants' complex", "enthalpy_over_the_free_reactants_at_298_K_kJ_mol": {"ωB97M-V": -52.6, "PW6B95-D3(BJ)": -49.7, "PBE0-D3(BJ)": -50.5, "r²SCAN-D4": -46.5, "range": "6.1 kJ/mol, 12% of their mean size", "signs": "agree"}, "entropy_at_298_K_J_mol_K": -151.0, "parting": ["Ni–C 2.04 Å, order 0.56; summed over that group's 5 donor atoms, 2.02", "Al–Cl 2.20 Å, order 0.85"], "forming": ["Ni–Cl 2.31 Å, order 0.51", "Al–C 4.76 Å, order 0.00"], "other_bonds_between_the_two": ["N–Al 1.96 Å, order 0.64"], "charge_on_the_first_reactants_atoms_e": 0.12, "spin_on_them": 0.0}]}], "rates": {"°C": [100, 200, 300, 400], "log10_rate_constant_cm3_per_molecule_and_s": {"ωB97M-V": [-20.4, -17.8, -16.1, -14.9], "PW6B95-D3(BJ)": [-20.1, -17.6, -15.9, -14.7], "PBE0-D3(BJ)": [-19.9, -17.4, -15.8, -14.6], "r²SCAN-D4": [-24.1, -20.7, -18.5, -17.0], "range": [4.2, 3.3, 2.7, 2.4]}, "ωB97M-V_log10_chance_per_collision": [-10.8, -8.3, -6.6, -5.5], "ωB97M-V_limited_at_300_°C_by": "the products' parting, so this is only a ceiling, and the need to line up can make the real rate far lower", "ωB97M-V_tunnelling_factor_at_the_highest_saddle": [1.0, 1.0, 1.0, 1.0]}, "doubts": ["Some of these results are doubtful; see the notes after them."], "notes_on_the_results": {"doubts": ["NiCp(NO) mixes spins (⟨S²⟩ is 0.83 in ωB97M-V, for 0), so one determinant describes it poorly, and nothing was projected out.", "NiCl(NO) mixes spins (⟨S²⟩ is 0.90 in ωB97M-V, for 0), so one determinant describes it poorly, and nothing was projected out.", "The singlet saddle mixes spins (⟨S²⟩ is 0.75 in ωB97M-V, for 0), so one determinant describes it poorly, and nothing was projected out.", "A complex mixes spins (⟨S²⟩ is 0.96 in ωB97M-V, for 0), so one determinant describes it poorly, and nothing was projected out.", "A complex mixes spins (⟨S²⟩ is 0.51 in ωB97M-V, for 0), so one determinant describes it poorly, and nothing was projected out.", "A stage of the singlet path has no saddle in DFT, and its rate takes that stage to be no bottleneck.", "Its highest saddle lies below the free reactants in electronic energy, where transition-state theory overstates the rate. No barrier was sought on the way into the complex before it."]}, "run_times": ["search over shapes, conformers and spins, with the learned potential OrbMol-v2, 4 runs (4 to 13 atoms): 13 to 45 s each on 4 vCPUs (AMD EPYC).", "ωB97X-D3(BJ) relaxations and vibrations, and single points in four functionals, in PySCF, 2 runs (13 atoms): 547 to 882 s each on 8 vCPUs (AMD EPYC).", "ωB97X-D3(BJ) relaxations and vibrations, and single points in four functionals, in PySCF (4 atoms): 68 s on 4 vCPUs (AMD EPYC).", "ωB97X-D3(BJ) relaxations and vibrations, and single points in four functionals, in PySCF (4 atoms): 401 s on 16 vCPUs (Intel Xeon).", "search for a reaction's path, with the learned potential OrbMol-v2 (17 atoms): 549 s on 16 vCPUs (AMD EPYC).", "ωB97X-D3(BJ) saddle search and vibrations, and single points in four functionals, in PySCF (17 atoms): 13,232 s on 16 vCPUs (AMD EPYC).", "ωB97X-D3(BJ) single points along a path, and a saddle search from its top, in PySCF (17 atoms): 39,652 s on 16 vCPUs (AMD EPYC).", "ωB97X-V single points along a path, and a saddle search from its top, in PySCF (17 atoms): 18,395 s on 32 vCPUs (AMD EPYC).", "ωB97X-D3(BJ) relaxation of a complex, its vibrations, and single points in four functionals, in PySCF, 2 runs (17 atoms): 5,164 to 6,492 s each on 16 vCPUs (AMD EPYC)."]}